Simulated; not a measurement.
{"material": "P6₃/mmc Tc(10-10) on C2/c LiTa₃O₈(010)", "family": "metals on semiconductors and insulators", "design": {"substrate": "LiTa3O8", "film": "Tc", "fit": 1}, "method": "One abrupt interface between two stoichiometric slabs in vacuum, at 0 K, with the film strained to the substrate. Indices are on the axes of each space group's standard setting. Each crystal was relaxed beforehand in r²SCAN+rVV10 in VASP. The learned potential PET-MAD ranked its faces and endings, and with D3 chose the arrangement, and but for magnetic metals and some other magnets set the film's thinning and inner displacements and each slab's far face, which DFT holds as they are. r²SCAN+rVV10 in our DFT code (PAW, 480 eV, dipole correction) relaxed up to 6 Å on each side of the interface, and the same atoms of each slab alone, for up to three pairs of endings. The values are those of the pair with the highest work of separation less the cost of its two cuts, which is the potential's less what the bare slabs gain in DFT. Band edges are those of the unstrained bulk crystals in HSE06, plus any spin–orbit shift from r²SCAN in VASP, lined up by the atoms' potentials in each slab's middle, and followed to the interface along any field there.", "check_against_measurements": {"summary": "The barriers were compared with published measurements on 249 pairs, whatever face was measured and with a pair's two barriers related by its measured gap, and were 0.45 eV off for electrons and 0.53 for holes (root mean square), with the largest misses on wide gaps. Their differences between two substrates under one metal beat predicting none, though for electrons only narrowly without the gaps of over 5 eV, but those between two metals on one substrate didn't: they were 0.44 eV off against 0.38, though 70% of those measured at 0.2 eV or more had the right sign. The works were compared with those of 62 pairs, mostly from liquid drops on ceramics or glass and then raised by 28% (the median by which the solid metals' calculated surface energies exceed their liquids' measured surface tensions), and were 0.76 J/m² too high on average, most of all on nitrides, SiC and diamond, and their differences were worse than predicting none (1.04 against 0.54 J/m²). The dipole is unchecked. Where two metals' barriers were calculated to differ by 0.65 eV or more, the measured difference was typically a third of that, so a ranking of metals is the calculation's, and may not hold in real contacts. The 25 electron barriers that were calculated at 0.6 eV or less, with 1.5 eV or more for holes, were 0.5 eV too low on average. About a fifth of the library was added after this comparison: most of its magnets, ordered alloys and semimetals, every crystal of over 24 atoms, and those with Pr, Nd or a noble gas. Eleven electron barriers with those metals, seven of them Cr's, were then 0.77 eV off, or 0.43 without Cr on BN, which was 2.2 eV too low. Three more were stopped unfinished.", "properties": {"electron barrier": {"bar": "missed, with an error in a change of substrate of 0.63 eV, against a bar of 0.40 and 1.31 for predicting no change", "least_change_taken_as_resolved": "0.65 eV"}, "hole barrier": {"bar": "missed, with an error in a change of substrate of 0.80 eV, against a bar of 0.40 and 1.71 for predicting no change", "least_change_taken_as_resolved": "0.8 eV"}}, "failed": {"a barrier's change between two metals on one substrate": "an error of 0.44 eV, against a bar of 0.40 and 0.38 for predicting no change", "work of separation": "an error in a change of 1.04 J/m², against a bar of 0.45 and 0.54 for predicting no change"}}, "known_limit": "Against measurements of liquid metals on crystals with a gap, this method's works of separation did worse than predicting no change. They are those of ideal, clean faces, and can be many times the measured ones, above all on diamond, SiC and nitrides.", "warnings": ["Nothing tests how far the two crystals would react in time, or whether this interface could be grown. Other faces, endings or oxygen contents can give very different values."], "substrate": {"formula": "LiTa3O8", "space_group": "C2/c", "lattice_lengths_A": [9.385, 11.5, 5.027], "face": "(010)", "cells_in_the_ending": 1, "outer_planes_before_relaxing": "O₄, LiTa at 0.4 Å, Ta₂O₂ at 1.4 Å, O₂ at 1.7 Å", "on_the_relaxed_bare_face": "each element's outermost atom lies at a depth of 0.0 Å for O, 0.4 Å for Li and 0.9 Å for Ta", "hse06_gap_eV": 4.91, "r2scan_rvv10_gap_without_spin_orbit_coupling_eV": 3.9, "spin_orbit_coupling_included": true, "bare_ionisation_energy_eV": 8.93, "bare_electron_affinity_eV": 4.03}, "film": {"formula": "Tc", "space_group": "P6_3/mmc", "lattice_lengths_A": [2.733, 2.733, 4.377], "face": "(10-10)", "cells_in_the_ending": 1, "outer_planes_before_relaxing": "Tc, Tc at 0.8 Å, Tc at 2.4 Å", "note": "The lattice lengths are the unstrained crystal's, and the bare levels the strained film's.", "bare_work_function_eV": 4.59}, "fit": "4 cells of Tc(10-10) on 1 of LiTa₃O₈(010), with [1-213] along [001], in 47.2 Å² and 136 atoms; the film is strained by +2.6% and −3.9% in the plane and +1.3% along its normal", "values": {"electron_barrier_eV": 1.24, "hole_barrier_eV": 3.67, "work_of_separation_J_per_m2": 1.96, "shortest_distance_across_A": 2.01, "interface_dipole_eV": -0.67}, "standard_errors": {}, "definitions": {"electron_barrier_eV": "The substrate's conduction edge less the Fermi level.", "hole_barrier_eV": "The Fermi level less the substrate's valence edge.", "work_of_separation_J_per_m2": "The energy to part the interface into two relaxed slabs, with the film still strained.", "shortest_distance_across_A": "The shortest distance between an atom of the substrate and one of the film.", "interface_dipole_eV": "How far joining raises the film's levels against the substrate's, from where a common vacuum level puts them."}, "search": ["the learned potential PET-MAD, with D3's dispersion, relaxed 32 placings, and has a work of separation of 2.07 J/m² for this one", "LiTa₃O₈ ends, before relaxing and in one cell of its face, in O₄, LiTa at 0.4 Å, Ta₂O₂ at 1.4 Å, O₂ at 1.7 Å", "Tc ends, before relaxing and in one cell of its face, in Tc, Tc at 0.8 Å, Tc at 2.4 Å"], "other_endings": [], "bonding": "shortest distance across 2.01 Å (Tc–O, the film's atom first); contacts within 1.17 times their covalent radii and 0.7 Å of both atoms' shortest: Tc–O 17.0 per nm² at 2.01–2.39 Å, Tc–Ta 4.2 per nm² at 2.85 Å", "structure": {"cell_A": [[5.027, 0.0, 0.0], [-0.126, 9.384, 0.0], [0.0, 0.0, 48.0]], "symbols": "O O O O Ta Li Ta Ta O O O O O O O O Ta Ta Li Ta O O O O O O O O Ta Li Ta Ta O O O O O O O O Ta Ta Li Ta O O O O O O O O Ta Li Ta Ta O O O O O O O O Ta Ta Li Ta O O O O O O O O Ta Li Ta Ta O O O O O O O O Ta Ta Li Ta O O O O Tc Tc Tc Tc Tc Tc Tc Tc Tc Tc Tc Tc Tc Tc Tc Tc Tc Tc Tc Tc Tc Tc Tc Tc Tc Tc Tc Tc Tc Tc Tc Tc Tc Tc Tc Tc Tc Tc Tc Tc", "substrate_atoms": 96, "positions_from_the_learned_potential_A": [[0.41, 5.91, 7.34], [1.97, 3.48, 7.35], [2.35, 8.29, 7.43], [0.04, 1.09, 7.44], [3.64, 9.38, 8.22], [3.71, 4.69, 7.78], [1.27, 6.87, 8.52], [1.11, 2.51, 8.53], [4.74, 8.11, 9.02], [2.67, 1.28, 9.02], [2.91, 6.03, 9.01], [4.5, 3.36, 9.01], [1.99, 3.36, 10.17], [0.4, 6.02, 10.16], [0.17, 1.16, 10.28], [2.22, 8.23, 10.27], [3.63, 2.51, 10.61], [3.79, 6.87, 10.6], [1.2, 4.69, 11.41], [1.13, 9.38, 11.48], [2.81, 1.16, 11.71], [4.6, 8.22, 11.71], [4.47, 3.63, 11.84], [2.95, 5.76, 11.84], [0.49, 1.09, 13.05], [1.89, 8.29, 13.05], [2.08, 3.6, 13.26], [0.3, 5.79, 13.26], [3.71, 4.69, 13.37], [3.77, 0.0, 13.5], [1.21, 2.25, 14.32], [1.18, 7.13, 14.32], [4.57, 3.44, 14.61], [2.84, 5.94, 14.61], [2.83, 1.35, 14.75], [4.58, 8.03, 14.75], [2.07, 8.03, 15.89], [0.32, 1.35, 15.89], [0.33, 5.94, 16.03], [2.06, 3.44, 16.03], [3.69, 7.13, 16.31], [3.72, 2.25, 16.31], [1.26, 0.0, 17.14], [1.19, 4.69, 17.27], [2.82, 5.79, 17.38], [4.6, 3.6, 17.38], [4.41, 8.29, 17.59], [3.01, 1.09, 17.59], [0.43, 5.79, 18.8], [1.96, 3.6, 18.8], [2.02, 8.29, 19.01], [0.37, 1.1, 19.01], [3.77, 0.0, 19.12], [3.71, 4.69, 19.25], [1.15, 6.95, 20.07], [1.24, 2.44, 20.07], [4.51, 8.14, 20.36], [2.91, 1.25, 20.36], [2.77, 6.04, 20.5], [4.65, 3.34, 20.5], [2.13, 3.34, 21.64], [0.25, 6.04, 21.64], [0.39, 1.25, 21.78], [1.99, 8.14, 21.78], [3.75, 2.44, 22.06], [3.66, 6.95, 22.06], [1.19, 4.69, 22.89], [1.26, 0.0, 23.02], [2.88, 1.1, 23.13], [4.53, 8.29, 23.13], [4.47, 3.6, 23.34], [2.94, 5.79, 23.34], [0.47, 1.07, 24.58], [1.92, 8.31, 24.58], [2.08, 3.55, 24.8], [0.3, 5.83, 24.81], [3.71, 4.69, 24.86], [3.65, 9.38, 25.05], [1.1, 2.3, 25.82], [1.28, 7.09, 25.83], [4.53, 3.43, 26.06], [2.86, 5.94, 26.04], [2.61, 1.24, 26.48], [4.81, 8.15, 26.48], [2.31, 8.02, 27.42], [0.09, 1.37, 27.43], [0.42, 6.08, 27.64], [1.98, 3.34, 27.63], [3.91, 7.33, 28.08], [3.52, 2.1, 28.06], [1.28, 0.02, 27.7], [1.21, 4.7, 28.74], [2.91, 5.71, 28.54], [4.53, 3.71, 28.53], [-0.04, 8.6, 29.2], [2.46, 0.83, 29.2], [3.14, 1.19, 40.66], [1.79, 8.22, 39.94], [3.79, 0.02, 38.41], [2.43, 7.04, 37.57], [3.14, 1.18, 35.99], [1.79, 8.23, 35.16], [3.78, 0.01, 33.55], [2.47, 7.13, 32.73], [3.12, 1.19, 31.19], [1.79, 8.26, 30.4], [1.86, 3.53, 40.66], [0.63, 1.18, 39.94], [2.5, 2.37, 38.41], [1.27, 0.0, 37.57], [1.85, 3.53, 35.99], [0.62, 1.17, 35.15], [2.5, 2.36, 33.58], [1.27, 0.02, 32.71], [1.81, 3.52, 31.28], [0.63, 1.17, 30.39], [0.57, 5.88, 40.66], [4.37, 3.53, 39.94], [1.21, 4.71, 38.41], [-0.02, 2.35, 37.57], [0.56, 5.87, 35.99], [4.37, 3.52, 35.17], [1.2, 4.71, 33.61], [4.96, 2.29, 32.73], [0.6, 5.89, 31.29], [4.29, 3.51, 30.54], [4.31, 8.23, 40.66], [3.08, 5.88, 39.94], [-0.08, 7.06, 38.41], [3.72, 4.7, 37.57], [4.3, 8.22, 35.99], [3.07, 5.89, 35.17], [-0.09, 7.06, 33.58], [3.72, 4.71, 32.82], [4.32, 8.23, 31.2], [3.16, 5.91, 30.54]], "relaxed_positions_A": [[0.41, 5.91, 7.34], [1.97, 3.48, 7.35], [2.35, 8.29, 7.43], [0.04, 1.09, 7.44], [3.64, 9.38, 8.22], [3.71, 4.69, 7.78], [1.27, 6.87, 8.52], [1.11, 2.51, 8.53], [4.74, 8.11, 9.02], [2.67, 1.28, 9.02], [2.91, 6.03, 9.01], [4.5, 3.36, 9.01], [1.99, 3.36, 10.17], [0.4, 6.02, 10.16], [0.17, 1.16, 10.28], [2.22, 8.23, 10.27], [3.63, 2.51, 10.61], [3.79, 6.87, 10.6], [1.2, 4.69, 11.41], [1.13, 9.38, 11.48], [2.81, 1.16, 11.71], [4.6, 8.22, 11.71], [4.47, 3.63, 11.84], [2.95, 5.76, 11.84], [0.49, 1.09, 13.05], [1.89, 8.29, 13.05], [2.08, 3.6, 13.26], [0.3, 5.79, 13.26], [3.71, 4.69, 13.37], [3.77, 0.0, 13.5], [1.21, 2.25, 14.32], [1.18, 7.13, 14.32], [4.57, 3.44, 14.61], [2.84, 5.94, 14.61], [2.83, 1.35, 14.75], [4.58, 8.03, 14.75], [2.07, 8.03, 15.89], [0.32, 1.35, 15.89], [0.33, 5.94, 16.03], [2.06, 3.44, 16.03], [3.69, 7.13, 16.31], [3.72, 2.25, 16.31], [1.26, 0.0, 17.14], [1.19, 4.69, 17.27], [2.82, 5.79, 17.38], [4.6, 3.6, 17.38], [4.41, 8.29, 17.59], [3.01, 1.09, 17.59], [0.43, 5.79, 18.8], [1.96, 3.6, 18.8], [2.02, 8.29, 19.01], [0.37, 1.1, 19.01], [3.77, 0.0, 19.12], [3.71, 4.69, 19.25], [1.15, 6.95, 20.07], [1.24, 2.44, 20.07], [4.51, 8.14, 20.36], [2.91, 1.25, 20.36], [2.77, 6.04, 20.5], [4.65, 3.34, 20.5], [2.13, 3.34, 21.64], [0.25, 6.04, 21.64], [0.39, 1.25, 21.78], [1.99, 8.14, 21.78], [3.75, 2.44, 22.06], [3.66, 6.95, 22.06], [1.19, 4.69, 22.89], [1.26, 0.0, 23.02], [2.88, 1.1, 23.13], [4.53, 8.29, 23.13], [4.47, 3.6, 23.34], [2.94, 5.79, 23.34], [0.48, 1.09, 24.57], [1.91, 8.3, 24.57], [2.08, 3.55, 24.8], [0.3, 5.83, 24.81], [3.71, 4.69, 24.88], [3.64, 9.39, 25.13], [1.11, 2.29, 25.84], [1.28, 7.1, 25.85], [4.54, 3.45, 26.06], [2.87, 5.93, 26.06], [2.61, 1.23, 26.47], [4.81, 8.16, 26.47], [2.31, 8.0, 27.41], [0.09, 1.39, 27.41], [0.4, 6.05, 27.61], [1.99, 3.35, 27.6], [3.92, 7.3, 28.07], [3.5, 2.1, 28.07], [1.27, 0.01, 27.74], [1.2, 4.7, 28.76], [2.89, 5.71, 28.58], [4.54, 3.69, 28.58], [-0.1, 8.61, 29.21], [2.5, 0.79, 29.21], [3.14, 1.19, 40.67], [1.79, 8.23, 39.95], [3.78, 0.03, 38.42], [2.42, 7.05, 37.58], [3.13, 1.19, 36.0], [1.75, 8.21, 35.19], [3.78, 0.01, 33.61], [2.46, 7.09, 32.77], [3.1, 1.15, 31.25], [1.74, 8.24, 30.44], [1.85, 3.54, 40.67], [0.62, 1.19, 39.95], [2.5, 2.37, 38.42], [1.26, 0.01, 37.58], [1.85, 3.53, 36.0], [0.64, 1.18, 35.19], [2.47, 2.35, 33.59], [1.26, 0.01, 32.76], [1.82, 3.5, 31.27], [0.66, 1.16, 30.44], [0.56, 5.89, 40.67], [4.36, 3.53, 39.95], [1.21, 4.72, 38.42], [-0.03, 2.36, 37.58], [0.56, 5.88, 36.0], [4.35, 3.51, 35.19], [1.2, 4.7, 33.57], [4.96, 2.3, 32.77], [0.58, 5.91, 31.26], [4.2, 3.47, 30.55], [4.3, 8.23, 40.67], [3.08, 5.88, 39.95], [-0.08, 7.07, 38.42], [3.71, 4.7, 37.58], [4.3, 8.23, 36.0], [3.07, 5.88, 35.19], [-0.06, 7.06, 33.59], [3.71, 4.7, 32.89], [4.32, 8.26, 31.26], [3.23, 5.93, 30.56]], "largest_force_eV_per_A": 0.067}, "run_times": ["structure search with the learned potential PET-MAD and D3 (136 atoms): 249 s on 16 vCPUs (AMD EPYC).", "r²SCAN+rVV10 potentials and edges of a bulk crystal in our DFT code (24 atoms): 10 s on 16 vCPUs (AMD EPYC).", "HSE06 band edges of a bulk crystal in our DFT code (24 atoms): 12 s on 60 vCPUs (AMD EPYC).", "r²SCAN+rVV10 relaxation of a slab in our DFT code, 3 runs (40 to 136 atoms): 47 to 1,073 s each on 16 vCPUs (Intel Xeon).", "r²SCAN+rVV10 single point of a slab in our DFT code, 3 runs (40 to 136 atoms): 37 to 512 s each on 16 vCPUs (Intel Xeon)."]}